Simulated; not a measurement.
{"property": "nucleation of a metal on a surface: a small cluster, flat against heaped", "metal": "Rh", "atoms": 6, "substrate": "Cu(100)", "series": ["Rh clusters on Cu(100), by the number of atoms", "Clusters of 6 atoms on Cu(100), by the metal", "Clusters of 6 Rh atoms, by the substrate"], "slab": "The slab was cut from the bulk crystal, and its lowest 32 atoms are held. Its cell has 80 atoms.", "method": "Plane-wave PAW DFT, with a dipole correction, a 3×3 k-mesh and 0.15 eV of Gaussian smearing, from which the energies are extrapolated to none. r²SCAN+rVV10 (cutoff 450 eV) chose the structures. RPBE (420 eV) and PBEsol (420 eV) relaxed those again wherever they give a value, with no wider search. Each of these has its own lattice constant. In the DFT code each final energy had a search for lower electronic states with collinear spins, which doesn't try every magnetic order. There is no spin–orbit, zero-point or thermal term, and no vibrations were calculated. The free atom is in each method's lowest state, which needn't be the real atom's.", "search": "The learned potentials PET-MAD-S v1.6.0 and PET-OMat-S v1.0.0 (with D3) relaxed 200 random, grown and altered starts, and any that split or came within 4.3 Å of its periodic image was dropped. r²SCAN+rVV10 at 450 eV on a 2×2 k-mesh shifted off Γ began to relax 10 of their low structures, and went on with 2, of which 2 had the full settings. A potential also chose some of the relaxations' steps, but every structure here ends on DFT's own forces (at most 0.06 eV/Å, or 0.08 in the other relaxed methods).", "definitions": "A cluster is heaped if an atom sits on top of others, or stands over 1.2 Å above one and clearly further from the slab, so an upright one counts. Any other is called flat, and can be tilted, puckered or even three-dimensional. Either may be a saddle. One under which a bond of the slab has parted counts apart, as reacted. Reactions, alloying and defects weren't searched for. But for their difference, the energies are of the lower of flat and heaped, and a positive binding is a gain.", "known_errors": "This method missed our own marks against measurements. In r²SCAN+rVV10, dimers' binding on metals had a median error of 47% (0.09 eV; always guessing the measured median gives 34%), too strong in 6 of 14, with the right sign in 10 of 11 changes over 0.1 eV. Lone atoms' binding, nearly all on metals, had a median error of 26% (0.53 eV; always guessing the measured median gives 15%), too strong in 21 of 26, with the right sign in 48 of 62 changes over 0.1 eV. Whether the flat cluster of six is the lower gave the observed wetting in 50 of 59 pairs, and wrongly said 'wets' in 9 and 'does not wet' in 0, while guessing that metals alone are wetted gets 50. No nitride, silica or passivated face was among these. A search of twice the effort from another seed, on 25 random pairs of this sort, ended over 0.1 eV lower for 8 of 129 structures and as much higher for 1 (by at most 1.2 eV, or 11% of that one's binding against free atoms). It found 6 forms that the first hadn't, and missed 3. With a denser mesh (and a metal one layer thicker) or a wider sheet, the binding per atom of 12 clusters of four against free atoms moved by at most 0.09 eV (2%). Heaped less flat moved by at most 0.11 eV (10% of its mean size), but for one case whose new search missed the lowest heap, by 2.0 eV.", "doubts": ["Some of these results are doubtful; see the notes after them."], "energies_eV": {"heaped less flat, for the whole cluster (positive if flat is lower)": {"r²SCAN+rVV10": 1.22, "RPBE": 0.98, "PBEsol": 1.34}, "binding per atom, against lone adatoms": {"r²SCAN+rVV10": 0.82, "RPBE": 0.67, "PBEsol": 0.85}, "binding of the last atom, against a lone adatom": {"r²SCAN+rVV10": 1.45, "RPBE": 1.29, "PBEsol": 1.61}, "energy per atom over the bulk metal": {"r²SCAN+rVV10": 0.87, "RPBE": 0.77, "PBEsol": 0.96}, "binding per atom, against free atoms": {"r²SCAN+rVV10": 4.92, "RPBE": 4.22, "PBEsol": 5.71}, "binding against two clusters, of 4 and 2 atoms": {"r²SCAN+rVV10": 1.46, "RPBE": 1.33, "PBEsol": 1.72}, "binding against two clusters, of 3 and 3 atoms": {"r²SCAN+rVV10": 1.76, "RPBE": 1.51, "PBEsol": 1.98}}, "agreement_on_the_sign": {"heaped less flat, for the whole cluster (positive if flat is lower)": "all 3 methods agree", "binding per atom, against lone adatoms": "all 3 methods agree"}, "structures_in_r²SCAN+rVV10": {"surface_cell_ang": [[10.07, 0.0], [0.0, 10.07]], "flat": {"shape": "planar", "raised_atoms": 0, "distances_between_neighbours_ang": [2.46, 2.47, 2.47, 2.47, 2.47, 2.48, 2.48], "each_atom's_nearest_in_the_slab_ang": ["Cu 2.54, Cu 2.55, Cu 2.55, Cu 2.59", "Cu 2.51, Cu 2.51, Cu 2.56, Cu 2.56", "Cu 2.54, Cu 2.55, Cu 2.55, Cu 2.59", "Cu 2.54, Cu 2.55, Cu 2.55, Cu 2.59", "Cu 2.51, Cu 2.51, Cu 2.56, Cu 2.56", "Cu 2.54, Cu 2.55, Cu 2.55, Cu 2.59"], "heights_over_the_clean_slab's_highest_atom_but_H_ang": [1.85, 1.73, 1.85, 1.85, 1.73, 1.84], "largest_move_of_a_slab_atom_but_H_ang": 0.11, "bader_charge_e": -0.95, "atoms'_Hirshfeld_moments_muB": [0.7, 0.4, 0.7, 0.7, 0.4, 0.7], "moment_of_the_cell_muB": 3.5, "work_function_eV": 4.67, "binding_within_the_cluster_lifted_off_and_frozen_eV": 14.48, "binding_of_that_frozen_cluster_to_the_slab_eV": 15.02, "distance_to_its_periodic_image_ang": 5.1, "atoms_from_its_middle_ang": ["Rh -2.47 1.24 0.04", "Rh 0.00 1.23 -0.08", "Rh 2.47 1.24 0.04", "Rh 2.47 -1.24 0.04", "Rh 0.00 -1.23 -0.08", "Rh -2.47 -1.24 0.04"], "nearest_slab_atoms_ang": ["Cu -1.27 -2.58 -1.77", "Cu 1.27 -2.58 -1.77", "Cu 1.27 2.58 -1.77", "Cu -1.27 2.58 -1.77", "Cu -3.78 2.52 -1.72", "Cu -3.78 -2.52 -1.72", "Cu 3.78 -2.52 -1.72", "Cu 3.78 2.52 -1.72", "Cu -3.81 0.00 -1.75", "Cu 3.81 0.00 -1.75", "Cu -1.29 0.00 -1.91", "Cu 1.29 0.00 -1.91"]}, "heaped": {"shape": "three-dimensional", "raised_atoms": 1, "distances_between_neighbours_ang": [2.45, 2.53, 2.54, 2.55, 2.55, 2.55, 2.55, 2.56, 2.56], "each_atom's_nearest_in_the_slab_ang": ["Cu 2.53, Cu 2.54, Cu 2.54, Cu 2.55", "Cu 2.51, Cu 2.52, Cu 2.53, Cu 2.55", "Cu 2.51, Cu 2.52, Cu 2.53, Cu 2.56", "Cu 3.60", "Cu 2.50, Cu 2.51, Cu 2.54, Cu 2.57", "Cu 2.48, Cu 2.49, Cu 2.49, Cu 2.51"], "heights_over_the_clean_slab's_highest_atom_but_H_ang": [1.74, 1.76, 1.77, 3.55, 1.75, 1.74], "largest_move_of_a_slab_atom_but_H_ang": 0.11, "bader_charge_e": -0.74, "atoms'_Hirshfeld_moments_muB": [0.9, 1.0, 0.9, 1.3, 1.0, 0.7], "moment_of_the_cell_muB": 6.1, "work_function_eV": 4.34, "binding_within_the_cluster_lifted_off_and_frozen_eV": 14.9, "binding_of_that_frozen_cluster_to_the_slab_eV": 13.37, "distance_to_its_periodic_image_ang": 5.1, "atoms_from_its_middle_ang": ["Rh 0.66 -1.04 -0.31", "Rh -1.92 1.47 -0.29", "Rh -1.90 -1.07 -0.28", "Rh -0.60 0.20 1.50", "Rh 0.64 1.51 -0.30", "Rh 3.11 -1.07 -0.31"], "nearest_slab_atoms_ang": ["Cu 4.39 0.22 -2.01", "Cu 4.42 -2.36 -1.99", "Cu 1.91 -2.42 -2.02", "Cu 1.91 2.78 -2.04", "Cu 1.94 0.26 -2.08", "Cu -3.19 -2.37 -2.01", "Cu -3.21 2.76 -2.01", "Cu -0.65 2.81 -2.02", "Cu -0.63 -2.40 -2.01", "Cu -3.25 0.19 -2.00", "Cu -0.65 0.21 -2.11"]}}, "lone_adatom": {"binding_against_the_free_atom_eV": {"r²SCAN+rVV10": 4.1, "RPBE": 3.55, "PBEsol": 4.86}, "in_r²SCAN+rVV10": {"each_atom's_nearest_in_the_slab_ang": ["Cu 2.40, Cu 2.40, Cu 2.40, Cu 2.40"], "heights_over_the_clean_slab's_highest_atom_but_H_ang": [1.56], "largest_move_of_a_slab_atom_but_H_ang": 0.09, "bader_charge_e": -0.3, "atoms'_Hirshfeld_moments_muB": [0.0], "moment_of_the_cell_muB": 0.0, "work_function_eV": 4.45}}, "free_atom's_unpaired_electrons": {"r²SCAN+rVV10": 3.0, "RPBE": 3.0, "PBEsol": 3.0}, "bulk_metal_cohesive_energy_eV": {"r²SCAN+rVV10": 5.79, "RPBE": 4.99, "PBEsol": 6.68}, "clean_slab_in_r²SCAN+rVV10": {"work_function_eV": 4.6}, "other_runs": "Those of the lone adatom, the clean slab and the other references are in this pair's record of two atoms, and each smaller cluster's in its own.", "notes_on_the_results": {"doubts": ["With 4 Rh a learned potential gave a lower structure that came too near its periodic image, such as an endless chain, so a larger cell may hold a lower and longer shape.", "The program questioned the state or energy of the flat cluster of 5 in r²SCAN+rVV10 (unconfirmed_state) and the heaped cluster in r²SCAN+rVV10 (unconfirmed_state)."]}, "run_times": ["search for a cluster's structures on the learned potential PET-MAD-S v1.6.0 (86 atoms): 717 s on 8 vCPUs (AMD EPYC).", "search for a cluster's structures on the learned potential PET-OMat-S v1.0.0 (86 atoms): 433 s on 8 vCPUs (AMD EPYC).", "r²SCAN+rVV10 points of a first look at a cluster (first steps chosen on PET-MAD-S v1.6.0, corrected to them), in the DFT code, 6 runs (86 atoms): 227 to 538 s each on 8 vCPUs (AMD EPYC, Intel Xeon).", "r²SCAN+rVV10 points of a first look at a cluster (first steps chosen on PET-OMat-S v1.0.0, corrected to them), in the DFT code, 4 runs (86 atoms): 501 to 691 s each on 8 vCPUs (AMD EPYC, Intel Xeon).", "r²SCAN+rVV10 points that relax a cluster, with the search for lower states (first steps chosen on PET-MAD-S v1.6.0, corrected to them), in the DFT code (86 atoms): 3,355 s on 16 vCPUs (Intel Xeon).", "r²SCAN+rVV10 points that relax a cluster, with the search for lower states (first steps chosen on PET-OMat-S v1.0.0, corrected to them), in the DFT code (86 atoms): 2,152 s on 16 vCPUs (AMD EPYC).", "RPBE points that relax a cluster, with the search for lower states (first steps chosen on PET-MAD-S v1.6.0, corrected to them), in the DFT code (86 atoms): 741 s on 16 vCPUs (AMD EPYC).", "PBEsol points that relax a cluster, with the search for lower states (first steps chosen on PET-MAD-S v1.6.0, corrected to them), in the DFT code (86 atoms): 956 s on 16 vCPUs (AMD EPYC).", "r²SCAN+rVV10 single points of a cluster lifted off its slab, with the search for lower states, in the DFT code, 2 runs (6 atoms): 288 to 759 s each on 8 vCPUs (AMD EPYC, Intel Xeon).", "RPBE points that relax a cluster, with the search for lower states (first steps chosen on PET-OMat-S v1.0.0, corrected to them), in the DFT code (86 atoms): 1,035 s on 16 vCPUs (Intel Xeon).", "PBEsol points that relax a cluster, with the search for lower states (first steps chosen on PET-OMat-S v1.0.0, corrected to them), in the DFT code (86 atoms): 1,387 s on 16 vCPUs (Intel Xeon)."]}